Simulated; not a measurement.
{"formula": "VSe2", "space_group": "P-6m2", "property": "magnetic ground state among collinear orders", "method": {"name": "r²SCAN+rVV10", "program": "dft", "known_error": "On insulators without a U in our tests, it told rightly whether a magnet has a net moment or is an antiferromagnet in 124 of 135, missed measured ordered moments by 0.4 μB on average, and gave an order to 9 of 22 that really have none. Its competing phases and elements may have used any of our builds. Put on one zero, their energies agreed within 0.13 meV per atom in nine of ten, but about one magnetic run in fifty ended in another state."}, "notes": ["The moments are spins alone, and a site's is that within a sphere whose radius is about 0.4 of its atom's shortest bond.", "A label such as V1 counts that element's sites, in the structure's order."], "caution": "Some of these results are doubtful; see the notes after them.", "structure": {"cell": {"a": 3.337, "c": 25.547}, "sites": [["V", "1a", 0, 0, 0], ["V", "1d", "1/3", "2/3", 0.5], ["V", "2g", 0, 0, 0.2498], ["Se", "2g", 0, 0, 0.4381], ["Se", "2h", "1/3", "2/3", 0.0619], ["Se", "2i", "2/3", "1/3", 0.188], ["Se", "2i", "2/3", "1/3", 0.3118]], "relaxed_in": "r²SCAN+rVV10", "starting_structure": "a guess, made by putting other elements into a known structure and scaling its cell"}, "values": {"magnetic_order": "ferrimagnetic", "kind_of_order_is_decided_in_this_method": false, "net_moment_μB_per_formula_unit": 0.0, "site_moments_μB": {"V1": 1.05, "V2": 1.05, "V3": -1.05, "Se1": -0.09, "Se2": -0.09, "Se3": 0.09, "Se4": 0.1}, "list_of_orders": [{"order": "the ground state's order (spins opposed in none of the V1–V1 pairs at 3.34 Å, all of the V1–V3 pairs at 6.38 Å and all of the V2–V3 pairs at 6.68 Å)", "energy_meV_per_magnetic_atom": -1.7}, {"order": "spins opposed in none of the V1–V1 pairs at 3.34 Å, all of the V1–V3 pairs at 6.38 Å and none of the V2–V3 pairs at 6.68 Å", "energy_meV_per_magnetic_atom": -1.3}, {"order": "spins opposed in none of the V1–V1 pairs at 3.34 Å, half of the V1–V3 pairs at 6.38 Å and half of the V2–V3 pairs at 6.68 Å", "energy_meV_per_magnetic_atom": -1.0}, {"order": "parallel spins", "energy_meV_per_magnetic_atom": 0}]}, "ground_state": {"method": "r²SCAN+rVV10", "program": "dft", "energy_above_hull_meV_per_atom": 6}, "notes_on_the_results": {"notes": ["By their coarse meshes of k-points, the list's energies can be several meV off.", "The magnetic order is undecided, since the lowest states are too close to rank with confidence. One of them has a net moment of 0.5 μB per formula unit, and the values are for another. Its opposed V moments are equal, as in an antiferromagnet, and it counts as ferrimagnetic only because no symmetry relates their sites. Spins are parallel out to 5.78 Å, and opposed in all of the V1–V3 pairs at 6.38 Å and in none of the V1–V1 pairs at 6.67 Å.", "This is the lowest state found from 11 collinear starts. The list's distances and energies, per V, are from rougher runs with fewer k-points, on the structure relaxed from parallel spins. With the full k-points, and relaxed only where that promised a gain, this state lies 1.6 meV per V below parallel spins. Relaxing this order promised next to no gain, so its structure is the one to which the parallel start relaxed. In the rougher runs, an opposed order at −1.7 meV per V has a gap in r²SCAN+rVV10 that is 0.12 eV wider than parallel spins'. The list leaves out further states, from −0.7 up.", "Calculated moments can open a gap as narrow as this crystal's in one that is really a metal, as r²SCAN's do in TaSe₂, though a real gap may also be wider."]}}